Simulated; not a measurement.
{"series": "Local modes of As_Si–N_i(0) across hosts", "what_changes": "the host", "about": "These values are gathered from the members' own records, and the series may have further members that aren't given here. A pair of members is compared in the methods that have both. The methods disagree on it if two put it in opposite orders, each by more than any stated margin, and it's otherwise too close to tell if one is within that margin. Signs are counted likewise. A percentage is null where the mean size is within the margin. Agreement between methods doesn't show that they're right.", "quantities": [{"quantity": "the harmonic wavenumber of the highest local vibrational mode of the defect's light atoms and their neighbours, in cm⁻¹", "methods_and_checks": ["Plane-wave PAW DFT in VASP, by finite displacements, in cells of 64 to 224 sites. Each method relaxes the defect itself, on one fixed lattice. A mode counts as local only outside the host's phonon bands, so a defect with none may still vibrate faster than one whose mode lies in a gap between them. Another method's value is for the mode that is highest in r²SCAN, though it may not be that method's own highest. It's r²SCAN's value times their ratio, which may be from a smaller cell or fewer k-points. A small v is a vacancy. For modes of heavier atoms, r²SCAN passed a check against 45 measured lines in semiconductors, with none in an oxide. It found no mode for one. Its harmonic values of the rest were 2.0% off on average and 9% at worst, and its changes between defects in one host were 8% off, with the right sign in 269 of the 270 that were over 3%. HSE06 was about 2% off, and PBEsol and RPBE 3 to 4% too low."], "members": [{"member": "4H-SiC", "note": "In r²SCAN it lies 37% above the host's phonon bands. The light atom with the largest share is N (64%), which is nearest to C at 1.42 Å and Si at 1.65 Å.", "r²SCAN": 1310.0, "HSE06": 1350.0, "PBEsol": 1308.0, "RPBE": 1291.0}, {"member": "silicon", "note": "In r²SCAN it lies 94% above the host's phonon bands. The light atom with the largest share is N (80%), which is nearest to Si at 1.71 Å and Si at 1.73 Å.", "r²SCAN": 1005.0, "HSE06": 1021.0, "PBEsol": 972.0, "RPBE": 968.0}], "agreement": {"margin": 10.0, "all methods": {"on_each_member's_sign": {"agree": 2, "disagree": 0}, "on_each_pair's_order": {"agree": 1, "disagree": 0}}, "HSE06 against r²SCAN": {"on_each_member's_sign": {"agree": 2, "disagree": 0}, "on_each_pair's_order": {"agree": 1, "disagree": 0}, "mean_difference": 28.0, "mean_absolute_difference_as_percent_of_the_mean_size": 2.4, "mean_absolute_difference_in_changes_between_members_as_percent_of_their_mean_size": 7.9}, "PBEsol against r²SCAN": {"on_each_member's_sign": {"agree": 2, "disagree": 0}, "on_each_pair's_order": {"agree": 1, "disagree": 0}, "mean_difference": -17.5, "mean_absolute_difference_as_percent_of_the_mean_size": 1.5, "mean_absolute_difference_in_changes_between_members_as_percent_of_their_mean_size": 10.2}, "RPBE against r²SCAN": {"on_each_member's_sign": {"agree": 2, "disagree": 0}, "on_each_pair's_order": {"agree": 1, "disagree": 0}, "mean_difference": -28.0, "mean_absolute_difference_as_percent_of_the_mean_size": 2.4, "mean_absolute_difference_in_changes_between_members_as_percent_of_their_mean_size": 5.9}}}]}